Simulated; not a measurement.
{"material": "Pm-3m LaPd₃(110) on F-43m CdSe(110)", "family": "metals on semiconductors and insulators", "design": {"substrate": "CdSe F-43m", "film": "LaPd3", "fit": 1}, "method": "One abrupt interface between two stoichiometric slabs in vacuum, at 0 K, with the film strained to the substrate. Indices are on the axes of each space group's standard setting. Each crystal was relaxed beforehand in r²SCAN+rVV10 in VASP. The learned potential PET-MAD ranked its faces and endings, and with D3 chose the arrangement, and but for magnetic metals and some other magnets set the film's thinning and inner displacements and each slab's far face, which DFT holds as they are. r²SCAN+rVV10 in our DFT code (PAW, 480 eV, dipole correction) relaxed up to 6 Å on each side of the interface, and the same atoms of each slab alone, for up to three pairs of endings. The values are those of the pair with the highest work of separation less the cost of its two cuts, which is the potential's less what the bare slabs gain in DFT. Band edges are those of the unstrained bulk crystals in HSE06, plus any spin–orbit shift from r²SCAN in VASP, lined up by the atoms' potentials in each slab's middle, and followed to the interface along any field there.", "check_against_measurements": {"summary": "The barriers were compared with published measurements on 249 pairs, whatever face was measured and with a pair's two barriers related by its measured gap, and were 0.45 eV off for electrons and 0.53 for holes (root mean square), with the largest misses on wide gaps. Their differences between two substrates under one metal beat predicting none, though for electrons only narrowly without the gaps of over 5 eV, but those between two metals on one substrate didn't: they were 0.44 eV off against 0.38, though 70% of those measured at 0.2 eV or more had the right sign. The works were compared with those of 62 pairs, mostly from liquid drops on ceramics or glass and then raised by 28% (the median by which the solid metals' calculated surface energies exceed their liquids' measured surface tensions), and were 0.76 J/m² too high on average, most of all on nitrides, SiC and diamond, and their differences were worse than predicting none (1.04 against 0.54 J/m²). The dipole is unchecked. Where two metals' barriers were calculated to differ by 0.65 eV or more, the measured difference was typically a third of that, so a ranking of metals is the calculation's, and may not hold in real contacts. The 25 electron barriers that were calculated at 0.6 eV or less, with 1.5 eV or more for holes, were 0.5 eV too low on average. About a fifth of the library was added after this comparison: most of its magnets, ordered alloys and semimetals, every crystal of over 24 atoms, and those with Pr, Nd or a noble gas. Eleven electron barriers with those metals, seven of them Cr's, were then 0.77 eV off, or 0.43 without Cr on BN, which was 2.2 eV too low. Three more were stopped unfinished.", "properties": {"electron barrier": {"bar": "missed, with an error in a change of substrate of 0.63 eV, against a bar of 0.40 and 1.31 for predicting no change", "least_change_taken_as_resolved": "0.65 eV"}, "hole barrier": {"bar": "missed, with an error in a change of substrate of 0.80 eV, against a bar of 0.40 and 1.71 for predicting no change", "least_change_taken_as_resolved": "0.8 eV"}}, "failed": {"a barrier's change between two metals on one substrate": "an error of 0.44 eV, against a bar of 0.40 and 0.38 for predicting no change", "work of separation": "an error in a change of 1.04 J/m², against a bar of 0.45 and 0.54 for predicting no change"}}, "known_limit": "Against measurements of liquid metals on crystals with a gap, this method's works of separation did worse than predicting no change. They are those of ideal, clean faces, and can be many times the measured ones, above all on diamond, SiC and nitrides. Our DFT code often warns that a k-mesh, which is shifted off Γ, lacks the crystal's symmetry. For 107 bulk crystals with that warning, the HSE06 gaps were within 0.1 eV of VASP's. Its effect on the slabs is untested.", "warnings": ["Nothing tests how far the two crystals would react in time, or whether this interface could be grown. Other faces, endings or oxygen contents can give very different values."], "caution": "Some of these results are doubtful; see the notes after them.", "substrate": {"formula": "CdSe", "space_group": "F-43m", "lattice_lengths_A": [6.111, 6.111, 6.111], "face": "(110)", "cells_in_the_ending": 1, "outer_planes_before_relaxing": "CdSe, CdSe at 2.2 Å", "on_the_relaxed_bare_face": "each element's outermost atom lies at a depth of 0.0 Å for Se and 0.7 Å for Cd", "hse06_gap_eV": 1.39, "r2scan_rvv10_gap_without_spin_orbit_coupling_eV": 1.01, "spin_orbit_coupling_included": true, "bare_ionisation_energy_eV": 6.18, "bare_electron_affinity_eV": 4.79}, "film": {"formula": "LaPd3", "space_group": "Pm-3m", "lattice_lengths_A": [4.184, 4.184, 4.184], "face": "(110)", "cells_in_the_ending": 1, "outer_planes_before_relaxing": "Pd₂, LaPd at 1.5 Å, Pd₂ at 3.0 Å", "on_the_relaxed_bare_face": "each element's outermost atom lies at a depth of 0.0 Å for Pd and 1.0 Å for La", "note": "The lattice lengths are the unstrained crystal's, and the bare levels the strained film's.", "bare_work_function_eV": 4.17}, "fit": "1 cell of LaPd₃(110) on 1 of CdSe(110), with [001] along [1-10], in 26.4 Å² and 38 atoms; the film is strained by +3.3% and +3.3% in the plane and −2.3% along its normal", "values": {"electron_barrier_eV": 0.03, "hole_barrier_eV": 1.36, "work_of_separation_J_per_m2": 1.87, "shortest_distance_across_A": 2.43, "interface_dipole_eV": -0.66}, "standard_errors": {"electron_barrier_eV": 0.2, "hole_barrier_eV": 0.2, "interface_dipole_eV": 0.2}, "definitions": {"electron_barrier_eV": "The substrate's conduction edge less the Fermi level.", "hole_barrier_eV": "The Fermi level less the substrate's valence edge.", "work_of_separation_J_per_m2": "The energy to part the interface into two relaxed slabs, with the film still strained.", "shortest_distance_across_A": "The shortest distance between an atom of the substrate and one of the film.", "interface_dipole_eV": "How far joining raises the film's levels against the substrate's, from where a common vacuum level puts them.", "standard_errors": "Rough allowances for tied endings, a field in a slab, charge in r²SCAN's bands or a semimetal's gap on the k-mesh. They aren't statistical, and leave out the method's own error."}, "search": ["the learned potential PET-MAD, with D3's dispersion, relaxed 32 placings of 3 pairs of endings, and has a work of separation of 1.91 J/m² for this one", "CdSe ends, before relaxing and in one cell of its face, in CdSe, CdSe at 2.2 Å", "LaPd₃ ends, before relaxing and in one cell of its face, in Pd₂, LaPd at 1.5 Å, Pd₂ at 3.0 Å"], "other_endings": ["in the same DFT with LaPd₃ ending in Pd, LaPd at 1.5 Å, Pd₂ at 3.0 Å (the cut goes through a plane of Pd₂, and leaves it partly filled, with Pd), which ranks 0.26 J/m² behind: electron barrier 0.18 eV, hole barrier 1.21 eV, dipole −1.45 eV and work of separation 1.61 J/m², with a bare work function of 3.52 eV for LaPd₃ and Pd–Cd nearest across (its joined cell's furthest atom, of Pd, moved 0.58 Å; less sure, for charge in r²SCAN's own bands)", "in the same DFT with LaPd₃ ending in LaPd, Pd₂ at 1.5 Å, LaPd at 3.0 Å, which ranks 0.31 J/m² behind: electron barrier 0.19 eV, hole barrier 1.20 eV, dipole −2.17 eV and work of separation 1.55 J/m², with a bare work function of 2.81 eV for LaPd₃ and Pd–Cd nearest across (its joined cell's furthest atom, of Se, moved 0.62 Å; less sure, for charge in r²SCAN's own bands)"], "bonding": "shortest distance across 2.43 Å (Pd–Se, the film's atom first); contacts within 1.17 times their covalent radii and 0.7 Å of both atoms' shortest: Pd–Se 7.6 per nm² at 2.43–2.45 Å, Pd–Cd 18.9 per nm² at 2.74–2.95 Å", "structure": {"cell_A": [[4.321, 0.0, 0.0], [0.0, 6.111, 0.0], [0.0, 0.0, 48.0]], "symbols": "Cd Se Cd Se Cd Se Cd Se Cd Se Cd Se Cd Se Cd Se Cd Se Cd Se Cd Se La Pd Pd Pd La Pd Pd Pd La Pd Pd Pd La Pd Pd Pd", "substrate_atoms": 22, "positions_from_the_learned_potential_A": [[0.0, 0.48, 8.05], [2.17, 1.69, 7.32], [2.17, 3.07, 9.55], [0.0, 4.6, 9.72], [0.01, 0.04, 11.87], [2.16, 1.57, 11.78], [2.16, 3.06, 13.98], [0.0, 4.58, 13.98], [0.0, 0.0, 16.14], [2.16, 1.53, 16.14], [2.16, 3.06, 18.3], [0.0, 4.58, 18.3], [0.0, 0.0, 20.46], [2.16, 1.53, 20.46], [2.16, 3.06, 22.62], [0.0, 4.58, 22.62], [0.02, 0.02, 24.76], [2.17, 1.52, 24.77], [2.11, 3.05, 26.9], [4.3, 4.58, 26.89], [0.05, 5.28, 29.39], [2.91, 1.9, 29.17], [0.1, 5.1, 40.68], [0.09, 2.03, 40.49], [2.26, 3.63, 39.33], [2.26, 0.44, 39.34], [0.09, 2.03, 37.77], [0.1, 5.09, 37.87], [2.26, 0.5, 36.37], [2.26, 3.56, 36.37], [0.09, 5.09, 34.93], [0.1, 2.04, 34.88], [2.26, 3.52, 33.53], [2.27, 0.59, 33.57], [0.11, 2.05, 31.84], [0.08, 5.05, 32.13], [2.15, 0.25, 30.83], [2.19, 3.73, 30.71]], "relaxed_positions_A": [[0.0, 0.48, 8.05], [2.17, 1.69, 7.32], [2.17, 3.07, 9.55], [0.0, 4.6, 9.72], [0.01, 0.04, 11.87], [2.16, 1.57, 11.78], [2.16, 3.06, 13.98], [0.0, 4.58, 13.98], [0.0, 0.0, 16.14], [2.16, 1.53, 16.14], [2.16, 3.06, 18.3], [0.0, 4.58, 18.3], [0.0, 0.0, 20.46], [2.16, 1.53, 20.46], [2.16, 3.06, 22.62], [0.0, 4.58, 22.62], [0.0, 0.03, 24.75], [2.16, 1.53, 24.77], [2.07, 3.06, 26.91], [4.26, 4.59, 26.88], [0.09, 5.22, 29.43], [2.79, 1.93, 29.21], [0.12, 5.1, 40.7], [0.11, 2.03, 40.51], [2.28, 3.63, 39.36], [2.27, 0.44, 39.36], [0.11, 2.03, 37.79], [0.12, 5.09, 37.9], [2.27, 0.5, 36.39], [2.27, 3.56, 36.39], [0.12, 5.09, 34.97], [0.11, 2.04, 34.91], [2.29, 3.52, 33.55], [2.29, 0.55, 33.57], [0.14, 2.02, 31.88], [0.09, 5.05, 32.16], [2.2, 0.22, 30.84], [2.22, 3.75, 30.76]], "largest_force_eV_per_A": 0.012}, "notes_on_the_results": {"warnings": ["The Fermi level has reached r²SCAN's own conduction band, whose carriers hold it back, so the barriers are less sure. The edges are read just behind the relaxed atoms."]}, "run_times": ["structure search with the learned potential PET-MAD and D3 (38 atoms): 82 s on 16 vCPUs (Intel Xeon).", "r²SCAN+rVV10 potentials and edges of a bulk crystal in our DFT code (2 atoms): 6 s on 16 vCPUs (Intel Xeon).", "HSE06 band edges of a bulk crystal in our DFT code (2 atoms): 11 s on 16 vCPUs (Intel Xeon).", "r²SCAN+rVV10 relaxation of a slab in our DFT code, 7 runs (16 to 38 atoms): 27 to 246 s each on 16 vCPUs (AMD EPYC, Intel Xeon).", "r²SCAN+rVV10 single point of a slab in our DFT code, 7 runs (16 to 38 atoms): 23 to 162 s each on 16 vCPUs (Intel Xeon)."]}